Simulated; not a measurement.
{"material": "Pnma LaYO₃(100) on P-4m2 AlInAs₂(112) [zincblende (110)]", "family": "junctions of semiconductors and insulators", "design": {"substrate": "AlInAs2", "film": "LaYO3", "fit": 1}, "method": "One abrupt interface between two stoichiometric slabs in vacuum, at 0 K, with the film strained to the substrate. Indices are on the axes of each space group's standard setting. Each crystal was relaxed beforehand in r²SCAN+rVV10 in VASP. The learned potential PET-MAD ranked its faces and endings, and with D3 chose the arrangement, and but for magnetic metals and some other magnets set the film's thinning and inner displacements and each slab's far face, which DFT holds as they are. r²SCAN+rVV10 in our DFT code (PAW, 480 eV, dipole correction) relaxed up to 6 Å on each side of the interface, and the same atoms of each slab alone, for up to three pairs of endings. The values are those of the pair with the highest work of separation less the cost of its two cuts, which is the potential's less what the bare slabs gain in DFT. Band edges are those of the unstrained bulk crystals in HSE06, plus any spin–orbit shift from r²SCAN in VASP, lined up by the atoms' potentials in each slab's middle, and followed to the interface along any field there.", "check_against_measurements": {"summary": "The valence offsets were compared with published measurements on 103 pairs, whatever face was measured, and the conduction offsets on 40, many of them derived from measured gaps. They were 0.91 and 0.93 eV off (root mean square). Half of the valence offsets were within 0.38 eV, but 19 missed by over 1 eV, and the worst by 3.9 eV. Sorted afterwards, those with a face that is said to be made neutral by a partly filled plane, or with a warning of a field, did no better than predicting no change, and those with a gap of over 6 eV were about 1.2 eV off. The work and the dipole are unchecked. About a fifth of the library was added after this comparison: most of its magnets, ordered alloys and semimetals, every crystal of over 24 atoms, and those with Pr, Nd or a noble gas.", "properties": {"valence offset": {"bar": "missed, with a mean error in a change of 0.92 eV, against a bar of 0.35 and 1.76 for predicting no change", "least_change_taken_as_resolved": "0.95 eV"}, "conduction offset": {"bar": "missed, with a mean error in a change of 0.70 eV, against a bar of 0.35 and 1.42 for predicting no change", "least_change_taken_as_resolved": "0.95 eV"}}}, "warnings": ["AlInAs₂ is a small ordered cell, which stands for a crystal whose mixed atoms are usually disordered. Its gap and band edges may differ from a random one's by a few tenths of an eV.", "Nothing tests how far the two crystals would react in time, or whether this interface could be grown. Other faces, endings or oxygen contents can give very different values."], "substrate": {"formula": "AlInAs2", "space_group": "P-4m2", "lattice_lengths_A": [4.14, 4.14, 5.898], "face": "(112)", "cells_in_the_ending": 1, "outer_planes_before_relaxing": "AlInAs₂, AlInAs₂ at 2.2 Å", "on_the_relaxed_bare_face": "each element's outermost atom lies at a depth of 0.0 Å for As, 0.7 Å for In and 0.8 Å for Al", "hse06_gap_eV": 1.4, "r2scan_rvv10_gap_without_spin_orbit_coupling_eV": 1.22, "spin_orbit_coupling_included": true, "bare_ionisation_energy_eV": 5.35, "bare_electron_affinity_eV": 3.95}, "film": {"formula": "LaYO3", "space_group": "Pnma", "lattice_lengths_A": [6.075, 8.487, 5.868], "face": "(100)", "cells_in_the_ending": 1, "outer_planes_before_relaxing": "O₂, LaO at 0.8 Å, Y₂ at 1.2 Å, LaO at 1.5 Å", "on_the_relaxed_bare_face": "each element's outermost atom lies at a depth of 0.0 Å for O, 0.7 Å for La and 0.9 Å for Y", "note": "The lattice lengths are the unstrained crystal's, and the bare levels the strained film's.", "hse06_gap_eV": 6.36, "r2scan_rvv10_gap_without_spin_orbit_coupling_eV": 4.99, "spin_orbit_coupling_included": true, "bare_ionisation_energy_eV": 6.62, "bare_electron_affinity_eV": 0.27}, "fit": "1 cell of LaYO₃(100) on 1 of AlInAs₂(112), with [001] along [1-10], in 48.7 Å² and 104 atoms; the film is strained by −0.2% and −2.1% in the plane and +0.9% along its normal", "values": {"valence_offset_eV": -2.5, "conduction_offset_eV": 2.46, "work_of_separation_J_per_m2": 1.66, "shortest_distance_across_A": 1.76, "interface_dipole_eV": -1.22, "alignment": "straddling (type I), with the lower conduction edge in AlInAs₂ and the higher valence edge in AlInAs₂"}, "standard_errors": {}, "definitions": {"valence_offset_eV": "The film's valence edge less the substrate's.", "conduction_offset_eV": "The film's conduction edge less the substrate's.", "work_of_separation_J_per_m2": "The energy to part the interface into two relaxed slabs, with the film still strained.", "shortest_distance_across_A": "The shortest distance between an atom of the substrate and one of the film.", "interface_dipole_eV": "How far joining raises the film's levels against the substrate's, from where a common vacuum level puts them."}, "search": ["the learned potential PET-MAD, with D3's dispersion, relaxed 32 placings, and has a work of separation of 1.69 J/m² for this one", "AlInAs₂ ends, before relaxing and in one cell of its face, in AlInAs₂, AlInAs₂ at 2.2 Å", "LaYO₃ ends, before relaxing and in one cell of its face, in O₂, LaO at 0.8 Å, Y₂ at 1.2 Å, LaO at 1.5 Å", "AlInAs₂'s indices are on its ordered cell's axes, and its (112) is the (110) face of its parent zincblende"], "other_endings": [], "bonding": "shortest distance across 1.76 Å (O–Al, the film's atom first); contacts within 1.17 times their covalent radii and 0.7 Å of both atoms' shortest: O–Al 2.1 per nm² at 1.76 Å, O–In 2.1 per nm² at 2.12 Å, La–As 4.1 per nm² at 3.06–3.47 Å, Y–As 8.2 per nm² at 3.33–3.59 Å", "structure": {"cell_A": [[5.855, 0.0, 0.0], [0.0, 8.311, 0.0], [0.0, 0.0, 53.76]], "symbols": "As In Al As As In Al As As In Al As As In Al As As In Al As As In Al As As In Al As As In Al As As In Al As As In Al As As In Al As O O O La Y Y La O O O O O O La Y Y La O O O O O O La Y Y La O O O O O O La Y Y La O O O O O O La Y Y La O O O O O O La Y Y La O O O", "substrate_atoms": 44, "positions_from_the_learned_potential_A": [[4.31, 1.82, 6.97], [5.43, 4.05, 7.73], [5.42, 8.14, 7.78], [4.11, 6.2, 7.14], [1.46, 8.08, 9.29], [2.95, 1.93, 9.25], [2.93, 6.1, 9.3], [1.48, 4.1, 9.49], [4.37, 6.02, 11.33], [5.83, 8.2, 11.47], [5.84, 4.03, 11.46], [4.35, 2.05, 11.5], [1.46, 3.96, 13.43], [2.93, 6.12, 13.52], [2.93, 1.97, 13.52], [1.46, 8.29, 13.61], [4.39, 1.9, 15.51], [5.85, 4.06, 15.6], [0.0, 8.22, 15.6], [4.39, 6.23, 15.68], [1.46, 8.14, 17.58], [2.93, 2.0, 17.67], [2.93, 6.16, 17.67], [1.46, 4.17, 17.76], [4.39, 6.08, 19.66], [0.0, 8.25, 19.75], [5.85, 4.09, 19.75], [4.39, 2.11, 19.84], [1.46, 4.02, 21.74], [2.93, 6.19, 21.83], [2.93, 2.03, 21.83], [1.46, 0.04, 21.92], [4.37, 1.95, 23.83], [5.85, 4.1, 23.9], [5.85, 8.28, 23.88], [4.41, 6.28, 23.98], [1.49, 8.18, 25.85], [2.92, 2.08, 26.01], [2.95, 6.18, 25.96], [1.45, 4.23, 26.06], [4.11, 6.08, 28.09], [5.73, 8.16, 27.85], [5.83, 4.24, 28.04], [4.37, 2.15, 28.2], [3.68, 0.1, 46.79], [3.68, 3.99, 46.79], [0.67, 2.04, 46.36], [2.96, 6.2, 46.16], [5.68, 4.02, 45.9], [5.68, 0.07, 45.91], [2.85, 2.04, 45.79], [5.2, 6.2, 45.7], [1.67, 7.68, 44.74], [1.67, 4.72, 44.74], [4.78, 0.49, 44.02], [4.77, 3.6, 44.02], [2.12, 2.05, 43.34], [0.11, 6.2, 43.26], [2.89, 4.11, 42.92], [2.89, 8.29, 42.92], [5.76, 2.05, 42.54], [3.66, 6.2, 42.59], [1.11, 7.7, 41.71], [1.11, 4.7, 41.71], [4.04, 0.55, 41.03], [4.03, 3.54, 41.02], [0.77, 2.05, 40.21], [2.82, 6.2, 40.15], [5.84, 4.12, 39.83], [5.84, 8.28, 39.84], [3.0, 2.05, 39.52], [5.06, 6.2, 39.46], [1.79, 7.7, 38.64], [1.79, 4.7, 38.64], [4.72, 0.55, 37.96], [4.72, 3.55, 37.96], [2.13, 2.05, 37.15], [0.08, 6.2, 37.09], [2.91, 4.12, 36.77], [2.92, 8.28, 36.77], [5.75, 2.05, 36.45], [3.7, 6.2, 36.39], [1.11, 7.7, 35.58], [1.11, 4.7, 35.58], [4.04, 0.55, 34.9], [4.03, 3.54, 34.89], [0.73, 2.05, 33.96], [2.88, 6.2, 33.75], [5.84, 4.14, 33.78], [5.85, 8.27, 33.79], [3.03, 2.04, 33.36], [5.18, 6.21, 33.41], [1.73, 7.83, 32.46], [1.68, 4.61, 32.39], [4.62, 0.49, 31.91], [4.61, 3.61, 31.88], [2.33, 2.05, 31.04], [5.84, 6.2, 31.07], [2.89, 4.19, 30.55], [2.89, 8.21, 30.58], [0.09, 2.03, 30.8], [3.54, 6.2, 31.15], [0.83, 8.06, 29.75], [0.81, 4.32, 29.59]], "relaxed_positions_A": [[4.31, 1.82, 6.97], [5.43, 4.05, 7.73], [5.42, 8.14, 7.78], [4.11, 6.2, 7.14], [1.46, 8.08, 9.29], [2.95, 1.93, 9.25], [2.93, 6.1, 9.3], [1.48, 4.1, 9.49], [4.37, 6.02, 11.33], [5.83, 8.2, 11.47], [5.84, 4.03, 11.46], [4.35, 2.05, 11.5], [1.46, 3.96, 13.43], [2.93, 6.12, 13.52], [2.93, 1.97, 13.52], [1.46, 8.29, 13.61], [4.39, 1.9, 15.51], [5.85, 4.06, 15.6], [0.0, 8.22, 15.6], [4.39, 6.23, 15.68], [1.46, 8.14, 17.58], [2.93, 2.0, 17.67], [2.93, 6.16, 17.67], [1.46, 4.17, 17.76], [4.39, 6.08, 19.66], [0.0, 8.25, 19.75], [5.85, 4.09, 19.75], [4.39, 2.11, 19.84], [1.46, 4.02, 21.74], [2.93, 6.19, 21.83], [2.93, 2.03, 21.83], [1.46, 0.04, 21.92], [4.37, 1.94, 23.83], [5.84, 4.1, 23.9], [5.85, 8.28, 23.89], [4.4, 6.28, 23.98], [1.49, 8.18, 25.87], [2.92, 2.07, 26.01], [2.94, 6.17, 25.96], [1.45, 4.23, 26.06], [4.12, 6.06, 28.08], [5.7, 8.17, 27.88], [5.83, 4.23, 28.04], [4.35, 2.17, 28.21], [3.68, 0.1, 46.8], [3.68, 3.99, 46.8], [0.67, 2.04, 46.37], [2.96, 6.2, 46.17], [5.68, 4.02, 45.91], [5.68, 0.07, 45.92], [2.85, 2.05, 45.8], [5.2, 6.2, 45.71], [1.67, 7.68, 44.76], [1.67, 4.72, 44.75], [4.78, 0.49, 44.03], [4.78, 3.6, 44.03], [2.12, 2.05, 43.35], [0.11, 6.2, 43.27], [2.89, 4.11, 42.93], [2.89, 8.29, 42.93], [5.76, 2.05, 42.55], [3.66, 6.2, 42.6], [1.11, 7.7, 41.72], [1.11, 4.7, 41.72], [4.04, 0.55, 41.04], [4.04, 3.54, 41.04], [0.77, 2.05, 40.22], [2.83, 6.2, 40.17], [5.84, 4.12, 39.84], [5.84, 8.28, 39.85], [3.01, 2.05, 39.53], [5.06, 6.2, 39.47], [1.79, 7.7, 38.66], [1.8, 4.7, 38.65], [4.72, 0.55, 37.98], [4.72, 3.55, 37.97], [2.13, 2.05, 37.16], [0.08, 6.2, 37.1], [2.92, 4.12, 36.78], [2.92, 8.28, 36.78], [5.75, 2.05, 36.46], [3.7, 6.2, 36.4], [1.11, 7.7, 35.59], [1.11, 4.7, 35.59], [4.04, 0.55, 34.91], [4.04, 3.54, 34.9], [0.73, 2.05, 33.95], [2.88, 6.2, 33.78], [5.84, 4.14, 33.79], [5.85, 8.27, 33.8], [3.03, 2.04, 33.37], [5.18, 6.21, 33.43], [1.73, 7.84, 32.47], [1.67, 4.6, 32.4], [4.63, 0.48, 31.92], [4.62, 3.63, 31.9], [2.35, 2.05, 31.04], [5.85, 6.2, 31.1], [2.89, 4.19, 30.55], [2.89, 8.21, 30.58], [0.1, 2.03, 30.81], [3.53, 6.2, 31.16], [0.84, 8.06, 29.75], [0.82, 4.32, 29.58]], "largest_force_eV_per_A": 0.055}, "run_times": ["structure search with the learned potential PET-MAD and D3 (104 atoms): 221 s on 16 vCPUs (AMD EPYC).", "r²SCAN+rVV10 potentials and edges of a bulk crystal in our DFT code, 2 runs (4 to 20 atoms): 4 to 8 s each on 16 vCPUs (AMD EPYC).", "HSE06 band edges of a bulk crystal in our DFT code (4 atoms): 7 s on 16 vCPUs (AMD EPYC).", "HSE06 band edges of a bulk crystal in our DFT code (20 atoms): 29 s on 60 vCPUs (AMD EPYC).", "r²SCAN+rVV10 relaxation of a slab in our DFT code, 3 runs (44 to 104 atoms): 37 to 152 s each on 16 vCPUs (AMD EPYC, Intel Xeon).", "r²SCAN+rVV10 single point of a slab in our DFT code, 3 runs (44 to 104 atoms): 29 to 159 s each on 16 vCPUs (AMD EPYC)."]}